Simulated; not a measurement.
{"series": "Ordered monolayers: R = phenyl; bare TiN(100); 3.74 molecules per nm²", "what_changes": "the head", "about": "These values are gathered from the members' own records, and the series may have further members that aren't given here. A pair of members is compared in the methods that have both. The methods disagree on it if two put it in opposite orders, each by more than any stated margin, and it's otherwise too close to tell if one is within that margin. Signs are counted likewise. A percentage is null where the mean size is within the margin. Agreement between methods doesn't show that they're right.", "quantities": [{"quantity": "the energy of the equation, per molecule, in eV", "methods_and_checks": ["Plane-wave PAW DFT in VASP 6.6.1, at 0 K with no vibrations. rev-vdW-DF2 relaxed the structures, and r²SCAN+rVV10, optB88-vdW and BEEF-vdW are single points on those. These calculations missed our marks against measured monolayers, as their changes of work function are off by 69 to 87%, mostly too negative, and their energies are unchecked. A second, harder search of 55 random layers found a packing over 0.1 eV lower for 3 of them, by up to 0.3 eV (16%). It moved their changes of work function, which depend strongly on the packing, by about 0.14 eV (12%) on average, and by up to 1.6 eV."], "members": [{"member": "R–COOH → RCOO* + ½ H₂", "rev-vdW-DF2": -2.56, "r²SCAN+rVV10": -2.84, "optB88-vdW": -2.84, "BEEF-vdW": -2.34}, {"member": "R–C≡CH → RCC* + ½ H₂", "rev-vdW-DF2": -0.64, "r²SCAN+rVV10": -0.86, "optB88-vdW": -0.9, "BEEF-vdW": -0.45}, {"member": "R–NH₂ → RNH₂*", "rev-vdW-DF2": -1.11, "r²SCAN+rVV10": -1.23, "optB88-vdW": -1.29, "BEEF-vdW": -0.75}, {"member": "R–OH → RO* + ½ H₂", "rev-vdW-DF2": -1.66, "r²SCAN+rVV10": -1.9, "optB88-vdW": -1.93, "BEEF-vdW": -1.41}, {"member": "R–PO(OH)₂ → RPO₃* + H₂", "rev-vdW-DF2": -2.99, "r²SCAN+rVV10": -3.39, "optB88-vdW": -3.38, "BEEF-vdW": -2.58}, {"member": "R–PO(OH)₂ → RPO₃H* + ½ H₂", "rev-vdW-DF2": -3.38, "r²SCAN+rVV10": -3.73, "optB88-vdW": -3.71, "BEEF-vdW": -2.92}, {"member": "R–SH → RS* + ½ H₂", "rev-vdW-DF2": -1.57, "r²SCAN+rVV10": -1.74, "optB88-vdW": -1.78, "BEEF-vdW": -1.18}, {"member": "R–SO₃H → RSO₃* + ½ H₂", "rev-vdW-DF2": -2.82, "r²SCAN+rVV10": -3.17, "optB88-vdW": -3.17, "BEEF-vdW": -2.49}], "agreement": {"margin": 0.1, "all methods": {"on_each_member's_sign": {"agree": 8, "disagree": 0}, "on_each_pair's_order": {"agree": 26, "disagree": 0, "too_close_to_tell": 2}}, "r²SCAN+rVV10 against rev-vdW-DF2": {"on_each_member's_sign": {"agree": 8, "disagree": 0}, "on_each_pair's_order": {"agree": 27, "disagree": 0, "too_close_to_tell": 1}, "mean_difference": -0.266, "mean_absolute_difference_as_percent_of_the_mean_size": 12.7, "mean_absolute_difference_in_changes_between_members_as_percent_of_their_mean_size": 9.9}, "optB88-vdW against rev-vdW-DF2": {"on_each_member's_sign": {"agree": 8, "disagree": 0}, "on_each_pair's_order": {"agree": 27, "disagree": 0, "too_close_to_tell": 1}, "mean_difference": -0.284, "mean_absolute_difference_as_percent_of_the_mean_size": 13.6, "mean_absolute_difference_in_changes_between_members_as_percent_of_their_mean_size": 7.2}, "BEEF-vdW against rev-vdW-DF2": {"on_each_member's_sign": {"agree": 8, "disagree": 0}, "on_each_pair's_order": {"agree": 26, "disagree": 0, "too_close_to_tell": 2}, "mean_difference": 0.326, "mean_absolute_difference_as_percent_of_the_mean_size": 15.6, "mean_absolute_difference_in_changes_between_members_as_percent_of_their_mean_size": 9.9}}}, {"quantity": "the change of work function, in eV", "methods_and_checks": ["Plane-wave PAW DFT in VASP 6.6.1, at 0 K with no vibrations. rev-vdW-DF2 relaxed the structures, and r²SCAN+rVV10, optB88-vdW and BEEF-vdW are single points on those. These calculations missed our marks against measured monolayers, as their changes of work function are off by 69 to 87%, mostly too negative, and their energies are unchecked. A second, harder search of 55 random layers found a packing over 0.1 eV lower for 3 of them, by up to 0.3 eV (16%). It moved their changes of work function, which depend strongly on the packing, by about 0.14 eV (12%) on average, and by up to 1.6 eV."], "members": [{"member": "R–COOH → RCOO* + ½ H₂", "rev-vdW-DF2": -0.19, "r²SCAN+rVV10": -0.08, "optB88-vdW": -0.17, "BEEF-vdW": -0.06}, {"member": "R–C≡CH → RCC* + ½ H₂", "rev-vdW-DF2": 1.0, "r²SCAN+rVV10": 1.19, "optB88-vdW": 1.05, "BEEF-vdW": 1.15}, {"member": "R–NH₂ → RNH₂*", "rev-vdW-DF2": -1.03, "r²SCAN+rVV10": -0.96, "optB88-vdW": -1.02, "BEEF-vdW": -0.99}, {"member": "R–OH → RO* + ½ H₂", "rev-vdW-DF2": 0.89, "r²SCAN+rVV10": 1.11, "optB88-vdW": 0.93, "BEEF-vdW": 1.03}, {"member": "R–PO(OH)₂ → RPO₃* + H₂", "rev-vdW-DF2": 0.37, "r²SCAN+rVV10": 0.57, "optB88-vdW": 0.41, "BEEF-vdW": 0.54}, {"member": "R–PO(OH)₂ → RPO₃H* + ½ H₂", "rev-vdW-DF2": 0.17, "r²SCAN+rVV10": 0.3, "optB88-vdW": 0.2, "BEEF-vdW": 0.3}, {"member": "R–SH → RS* + ½ H₂", "rev-vdW-DF2": 0.84, "r²SCAN+rVV10": 1.04, "optB88-vdW": 0.88, "BEEF-vdW": 1.0}, {"member": "R–SO₃H → RSO₃* + ½ H₂", "rev-vdW-DF2": 0.45, "r²SCAN+rVV10": 0.6, "optB88-vdW": 0.48, "BEEF-vdW": 0.59}], "agreement": {"margin": 0.3, "all methods": {"on_each_member's_sign": {"agree": 6, "disagree": 0, "too_close_to_tell": 2}, "on_each_pair's_order": {"agree": 22, "disagree": 0, "too_close_to_tell": 6}}, "r²SCAN+rVV10 against rev-vdW-DF2": {"on_each_member's_sign": {"agree": 6, "disagree": 0, "too_close_to_tell": 2}, "on_each_pair's_order": {"agree": 22, "disagree": 0, "too_close_to_tell": 6}, "mean_difference": 0.159, "mean_absolute_difference_as_percent_of_the_mean_size": 25.7, "mean_absolute_difference_in_changes_between_members_as_percent_of_their_mean_size": 8.1}, "optB88-vdW against rev-vdW-DF2": {"on_each_member's_sign": {"agree": 6, "disagree": 0, "too_close_to_tell": 2}, "on_each_pair's_order": {"agree": 22, "disagree": 0, "too_close_to_tell": 6}, "mean_difference": 0.0325, "mean_absolute_difference_as_percent_of_the_mean_size": 5.3, "mean_absolute_difference_in_changes_between_members_as_percent_of_their_mean_size": 1.9}, "BEEF-vdW against rev-vdW-DF2": {"on_each_member's_sign": {"agree": 6, "disagree": 0, "too_close_to_tell": 2}, "on_each_pair's_order": {"agree": 22, "disagree": 0, "too_close_to_tell": 6}, "mean_difference": 0.133, "mean_absolute_difference_as_percent_of_the_mean_size": 21.5, "mean_absolute_difference_in_changes_between_members_as_percent_of_their_mean_size": 5.2}}}]}